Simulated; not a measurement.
{"material": "Fm-3m MnSe(100) on Fm-3m UN₂(110)", "family": "junctions of semiconductors and insulators", "design": {"substrate": "UN2", "film": "MnSe", "fit": 1}, "method": "One abrupt interface between two stoichiometric slabs in vacuum, at 0 K, with the film strained to the substrate. Indices are on the axes of each space group's standard setting. Each crystal was relaxed beforehand in r²SCAN+rVV10 in VASP. The learned potential PET-MAD ranked its faces and endings, and with D3 chose the arrangement, and but for magnetic metals and some other magnets set the film's thinning and inner displacements and each slab's far face, which DFT holds as they are. r²SCAN+rVV10 in our DFT code (PAW, 480 eV, dipole correction) relaxed up to 6 Å on each side of the interface, and the same atoms of each slab alone, for up to three pairs of endings. The values are those of the pair with the highest work of separation less the cost of its two cuts, which is the potential's less what the bare slabs gain in DFT. Band edges are those of the unstrained bulk crystals in HSE06, plus any spin–orbit shift from r²SCAN in VASP, lined up by the atoms' potentials in each slab's middle, and followed to the interface along any field there.", "check_against_measurements": {"summary": "The valence offsets were compared with published measurements on 103 pairs, whatever face was measured, and the conduction offsets on 40, many of them derived from measured gaps. They were 0.91 and 0.93 eV off (root mean square). Half of the valence offsets were within 0.38 eV, but 19 missed by over 1 eV, and the worst by 3.9 eV. Sorted afterwards, those with a face that is said to be made neutral by a partly filled plane, or with a warning of a field, did no better than predicting no change, and those with a gap of over 6 eV were about 1.2 eV off. The work and the dipole are unchecked. About a fifth of the library was added after this comparison: most of its magnets, ordered alloys and semimetals, every crystal of over 24 atoms, and those with Pr, Nd or a noble gas.", "properties": {"valence offset": {"bar": "missed, with a mean error in a change of 0.92 eV, against a bar of 0.35 and 1.76 for predicting no change", "least_change_taken_as_resolved": "0.95 eV"}, "conduction offset": {"bar": "missed, with a mean error in a change of 0.70 eV, against a bar of 0.35 and 1.42 for predicting no change", "least_change_taken_as_resolved": "0.95 eV"}}}, "known_limit": "Our DFT code often warns that a k-mesh, which is shifted off Γ, lacks the crystal's symmetry. For 107 bulk crystals with that warning, the HSE06 gaps were within 0.1 eV of VASP's. Its effect on the slabs is untested.", "warnings": ["HSE06 can miss a magnet's gap by over 1 eV. It makes those of iron(III)'s and chromium(III)'s oxides too wide, and those of manganese(II)'s compounds too narrow.", "Nothing tests how far the two crystals would react in time, or whether this interface could be grown. Other faces, endings or oxygen contents can give very different values."], "caution": "Some of these results are doubtful; see the notes after them.", "substrate": {"formula": "UN2", "space_group": "Fm-3m", "lattice_lengths_A": [5.252, 5.252, 5.252], "face": "(110)", "cells_in_the_ending": 1, "outer_planes_before_relaxing": "UN₂, UN₂ at 1.9 Å", "on_the_relaxed_bare_face": "each element's outermost atom lies at a depth of 0.0 Å for N and 0.1 Å for U", "hse06_gap_eV": 1.34, "r2scan_rvv10_gap_without_spin_orbit_coupling_eV": 0.86, "spin_orbit_coupling_included": true, "bare_ionisation_energy_eV": 4.62, "bare_electron_affinity_eV": 3.27}, "film": {"formula": "MnSe", "space_group": "Fm-3m", "lattice_lengths_A": [5.398, 5.398, 5.398], "face": "(100)", "cells_in_the_ending": 1, "outer_planes_before_relaxing": "Mn₂Se₂, Mn₂Se₂ at 2.7 Å", "on_the_relaxed_bare_face": "each element's outermost atom lies at a depth of 0.0 Å for Se and 0.2 Å for Mn", "space_group_note": "The group is that without the spins. The cell was relaxed in a magnetic order of lower symmetry.", "note": "The lattice lengths are the unstrained crystal's, and the bare levels the strained film's.", "hse06_gap_eV": 2.2, "r2scan_rvv10_gap_without_spin_orbit_coupling_eV": 1.45, "spin_orbit_coupling_included": true, "bare_ionisation_energy_eV": 4.94, "bare_electron_affinity_eV": 2.74}, "fit": "2 cells of MnSe(100) on 3 of UN₂(110), with [011] along [1-10], in 58.5 Å² and 180 atoms; the film is strained by +3.2% and −2.8% in the plane and +0.0% along its normal", "values": {"valence_offset_eV": 0.84, "conduction_offset_eV": 1.69, "work_of_separation_J_per_m2": 1.55, "shortest_distance_across_A": 2.04, "interface_dipole_eV": 1.16, "alignment": "staggered (type II), with the lower conduction edge in UN₂ and the higher valence edge in MnSe"}, "standard_errors": {"valence_offset_eV": 0.2, "conduction_offset_eV": 0.2, "interface_dipole_eV": 0.2}, "definitions": {"valence_offset_eV": "The film's valence edge less the substrate's.", "conduction_offset_eV": "The film's conduction edge less the substrate's.", "work_of_separation_J_per_m2": "The energy to part the interface into two relaxed slabs, with the film still strained.", "shortest_distance_across_A": "The shortest distance between an atom of the substrate and one of the film.", "interface_dipole_eV": "How far joining raises the film's levels against the substrate's, from where a common vacuum level puts them.", "standard_errors": "Rough allowances for tied endings, a field in a slab, charge in r²SCAN's bands or a semimetal's gap on the k-mesh. They aren't statistical, and leave out the method's own error."}, "search": ["the learned potential PET-MAD, with D3's dispersion, relaxed 32 placings, and has a work of separation of 1.52 J/m² for this one", "UN₂ ends, before relaxing and in one cell of its face, in UN₂, UN₂ at 1.9 Å", "MnSe ends, before relaxing and in one cell of its face, in Mn₂Se₂, Mn₂Se₂ at 2.7 Å", "the potential has no spin, and was given Mg in place of Mn"], "other_endings": [], "bonding": "shortest distance across 2.04 Å (Mn–N, the film's atom first); contacts within 1.17 times their covalent radii and 0.7 Å of both atoms' shortest: Mn–N 6.8 per nm² at 2.04–2.08 Å, Se–U 6.8 per nm² at 2.80–3.22 Å, Mn–U 3.4 per nm² at 3.50 Å", "magnetism": ["bulk MnSe is antiferromagnetic, with 4.4 µB on Mn, which came lowest from 3 collinear starts in VASP's r²SCAN before it was relaxed, by 59 meV for each magnetic atom; longer and non-collinear orders weren't tried, and the real crystal's may differ", "in our DFT code's spheres, which differ from VASP's, its magnetic atoms nearest the interface have 3.7 to 3.9 µB on Mn, against 4.3 µB on Mn at the bare face; inside the slab they have 4.3 to 4.4 µB on Mn", "MnSe's cells are counted as magnetic ones, and its slab's moments needn't cancel", "MnSe's spin–orbit shifts are for one arbitrary direction of its spins", "with spins started as in the bulk, the joined cell has 0.0 µB, and its parts 0.0"], "moments_of_the_structures_atoms_bohr_magnetons": [-0.0, 0.0, 0.0, 0.0, -0.0, -0.0, 0.0, -0.0, -0.0, 0.0, -0.0, -0.0, 0.0, -0.0, -0.0, 0.0, -0.0, -0.0, 0.0, -0.0, -0.0, 0.0, -0.0, -0.0, 0.01, -0.0, -0.0, -0.0, 0.0, 0.0, -0.03, 0.0, 0.0, 0.02, 0.01, 0.02, -0.0, 0.0, 0.0, -0.0, 0.0, 0.0, -0.0, -0.0, -0.0, 0.0, -0.0, -0.0, 0.0, -0.0, -0.0, 0.0, -0.0, -0.0, 0.0, -0.0, -0.0, 0.0, -0.0, -0.0, 0.0, -0.0, -0.0, 0.02, -0.01, -0.01, 0.17, -0.01, -0.01, -0.02, -0.03, -0.04, 0.0, -0.0, -0.0, 0.0, -0.0, -0.0, 0.0, -0.0, -0.0, 0.0, -0.0, -0.0, 0.0, -0.0, -0.0, 0.0, -0.0, -0.0, 0.0, -0.0, -0.0, 0.0, -0.0, -0.0, 0.01, -0.0, -0.0, 0.01, -0.0, 0.0, -0.03, 0.0, -0.0, 0.06, 0.02, 0.01, 4.36, 0.02, -4.36, -0.02, 4.38, -0.01, -4.38, 0.01, 4.36, 0.0, -4.36, -0.0, 4.35, -0.0, -4.35, 0.0, 4.35, 0.0, -4.35, 0.0, 4.36, 0.0, -4.35, 0.0, 4.36, 0.0, -4.29, 0.0, 4.34, 0.01, -4.31, 0.01, 3.72, -0.02, -3.89, 0.01, 4.36, 0.02, -4.36, -0.02, 4.38, -0.01, -4.38, 0.01, 4.36, 0.0, -4.36, -0.0, 4.35, -0.0, -4.35, 0.0, 4.35, 0.0, -4.35, 0.0, 4.35, 0.0, -4.35, 0.0, 4.36, -0.0, -4.31, -0.0, 4.31, -0.01, -4.34, -0.0, 4.15, -0.0, -3.89, -0.01], "structure": {"cell_A": [[3.714, 0.0, 0.0], [0.0, 15.756, 0.0], [0.0, 0.0, 60.48]], "symbols": "U N N U N N U N N U N N U N N U N N U N N U N N U N N U N N U N N U N N U N N U N N U N N U N N U N N U N N U N N U N N U N N U N N U N N U N N U N N U N N U N N U N N U N N U N N U N N U N N U N N U N N U N N U N N Mn Se Mn Se Mn Se Mn Se Mn Se Mn Se Mn Se Mn Se Mn Se Mn Se Mn Se Mn Se Mn Se Mn Se Mn Se Mn Se Mn Se Mn Se Mn Se Mn Se Mn Se Mn Se Mn Se Mn Se Mn Se Mn Se Mn Se Mn Se Mn Se Mn Se Mn Se Mn Se Mn Se Mn Se Mn Se Mn Se", "substrate_atoms": 108, "positions_from_the_learned_potential_A": [[1.87, 2.63, 8.09], [3.71, 3.87, 7.92], [0.01, 1.38, 7.91], [0.0, 0.0, 9.66], [1.86, 1.31, 9.76], [1.86, 3.95, 9.76], [1.86, 2.63, 11.62], [3.71, 3.94, 11.59], [0.0, 1.31, 11.59], [0.0, 0.0, 13.41], [1.86, 1.31, 13.41], [1.86, 3.94, 13.41], [1.86, 2.63, 15.27], [0.0, 3.94, 15.27], [0.0, 1.31, 15.27], [0.0, 0.0, 17.13], [1.86, 1.31, 17.13], [1.86, 3.94, 17.13], [1.86, 2.63, 18.98], [0.0, 3.94, 18.98], [0.0, 1.31, 18.98], [0.0, 0.0, 20.84], [1.86, 1.31, 20.84], [1.86, 3.94, 20.84], [1.86, 2.63, 22.7], [0.0, 3.94, 22.7], [0.0, 1.31, 22.7], [3.71, 0.0, 24.48], [1.85, 1.31, 24.51], [1.85, 3.93, 24.56], [1.85, 2.62, 26.43], [3.71, 3.94, 26.4], [3.71, 1.33, 26.32], [3.71, 0.01, 28.03], [1.84, 1.27, 28.11], [1.85, 4.04, 28.38], [1.87, 7.88, 8.09], [3.71, 9.13, 7.92], [0.01, 6.63, 7.91], [0.0, 5.25, 9.66], [1.86, 6.56, 9.76], [1.86, 9.2, 9.76], [1.86, 7.88, 11.62], [3.71, 9.19, 11.59], [0.0, 6.56, 11.59], [0.0, 5.25, 13.41], [1.86, 6.57, 13.41], [1.86, 9.19, 13.41], [1.86, 7.88, 15.27], [0.0, 9.19, 15.27], [0.0, 6.57, 15.27], [0.0, 5.25, 17.13], [1.86, 6.57, 17.13], [1.86, 9.19, 17.13], [1.86, 7.88, 18.98], [0.0, 9.19, 18.98], [0.0, 6.57, 18.98], [0.0, 5.25, 20.84], [1.86, 6.57, 20.84], [1.86, 9.19, 20.84], [1.86, 7.88, 22.7], [0.0, 9.19, 22.7], [0.0, 6.57, 22.7], [3.71, 5.25, 24.49], [1.86, 6.56, 24.51], [1.86, 9.2, 24.51], [1.86, 7.88, 26.36], [3.71, 9.2, 26.3], [3.71, 6.57, 26.3], [0.0, 5.28, 28.07], [1.86, 6.59, 28.15], [1.86, 9.18, 28.15], [1.87, 13.13, 8.09], [3.71, 14.38, 7.92], [0.01, 11.88, 7.91], [0.0, 10.5, 9.66], [1.86, 11.81, 9.76], [1.86, 14.45, 9.76], [1.86, 13.13, 11.62], [3.71, 14.44, 11.59], [0.0, 11.81, 11.59], [0.0, 10.5, 13.41], [1.86, 11.82, 13.41], [1.86, 14.44, 13.41], [1.86, 13.13, 15.27], [0.0, 14.44, 15.27], [0.0, 11.82, 15.27], [0.0, 10.5, 17.13], [1.86, 11.82, 17.13], [1.86, 14.44, 17.13], [1.86, 13.13, 18.98], [0.0, 14.44, 18.98], [0.0, 11.82, 18.98], [0.0, 10.5, 20.84], [1.86, 11.82, 20.84], [1.86, 14.44, 20.84], [1.86, 13.13, 22.7], [0.0, 14.44, 22.7], [0.0, 11.82, 22.7], [0.0, 10.51, 24.49], [1.86, 11.83, 24.56], [1.86, 14.45, 24.51], [1.86, 13.15, 26.44], [0.0, 14.44, 26.33], [3.71, 11.83, 26.4], [0.0, 10.49, 28.07], [1.85, 11.74, 28.38], [1.87, 14.52, 28.13], [1.86, 0.01, 52.35], [0.0, 5.91, 52.57], [1.86, 3.95, 52.35], [0.0, 1.97, 52.57], [0.0, 5.92, 49.82], [1.86, 3.94, 49.71], [0.0, 1.98, 49.82], [1.86, 0.0, 49.71], [1.86, 3.95, 47.01], [0.0, 1.98, 47.01], [1.86, 0.01, 47.01], [0.0, 5.92, 47.01], [0.0, 1.97, 44.31], [1.86, 0.0, 44.31], [0.0, 5.91, 44.31], [1.86, 3.94, 44.31], [1.86, 15.76, 41.62], [0.0, 5.91, 41.62], [1.86, 3.94, 41.62], [0.0, 1.97, 41.62], [0.0, 5.9, 38.92], [1.86, 3.93, 38.92], [0.0, 1.96, 38.92], [1.86, 15.75, 38.92], [1.86, 3.93, 36.22], [0.0, 1.96, 36.22], [1.86, 15.75, 36.22], [0.0, 5.9, 36.22], [3.71, 2.01, 33.46], [1.86, 15.74, 33.59], [0.0, 5.95, 33.48], [1.86, 3.93, 33.43], [1.86, 7.88, 29.85], [0.0, 5.91, 30.81], [1.85, 3.79, 30.52], [3.71, 1.85, 30.74], [1.86, 7.89, 52.35], [0.0, 13.79, 52.57], [1.86, 11.82, 52.35], [0.0, 9.85, 52.57], [0.0, 13.8, 49.82], [1.86, 11.82, 49.71], [0.0, 9.86, 49.82], [1.86, 7.88, 49.71], [1.86, 11.83, 47.01], [0.0, 9.86, 47.01], [1.86, 7.89, 47.01], [0.0, 13.8, 47.01], [0.0, 9.85, 44.31], [1.86, 7.88, 44.31], [0.0, 13.79, 44.31], [1.86, 11.82, 44.31], [1.86, 7.88, 41.62], [0.0, 13.79, 41.62], [1.86, 11.82, 41.62], [0.0, 9.85, 41.62], [0.0, 13.78, 38.92], [1.86, 11.81, 38.92], [0.0, 9.84, 38.92], [1.86, 7.87, 38.92], [1.86, 11.81, 36.22], [0.0, 9.84, 36.22], [1.86, 7.87, 36.22], [0.0, 13.78, 36.22], [0.0, 9.78, 33.49], [1.86, 7.87, 33.54], [0.0, 13.73, 33.47], [1.86, 11.8, 33.43], [1.85, 15.73, 31.02], [3.71, 13.87, 30.75], [1.86, 11.95, 30.53], [0.0, 9.82, 30.81]], "relaxed_positions_A": [[1.87, 2.63, 8.09], [3.71, 3.87, 7.92], [0.01, 1.38, 7.91], [0.0, 0.0, 9.66], [1.86, 1.31, 9.76], [1.86, 3.95, 9.76], [1.86, 2.63, 11.62], [3.71, 3.94, 11.59], [0.0, 1.31, 11.59], [0.0, 0.0, 13.41], [1.86, 1.31, 13.41], [1.86, 3.94, 13.41], [1.86, 2.63, 15.27], [0.0, 3.94, 15.27], [0.0, 1.31, 15.27], [0.0, 0.0, 17.13], [1.86, 1.31, 17.13], [1.86, 3.94, 17.13], [1.86, 2.63, 18.98], [0.0, 3.94, 18.98], [0.0, 1.31, 18.98], [0.0, 0.0, 20.84], [1.86, 1.31, 20.84], [1.86, 3.94, 20.84], [1.86, 2.63, 22.7], [0.0, 3.94, 22.7], [0.0, 1.31, 22.7], [3.71, 0.0, 24.52], [1.86, 1.3, 24.54], [1.86, 3.92, 24.59], [1.85, 2.6, 26.47], [3.71, 3.94, 26.49], [3.71, 1.33, 26.38], [3.71, 0.0, 28.13], [1.85, 1.24, 28.15], [1.85, 4.04, 28.5], [1.87, 7.88, 8.09], [3.71, 9.13, 7.92], [0.01, 6.63, 7.91], [0.0, 5.25, 9.66], [1.86, 6.56, 9.76], [1.86, 9.2, 9.76], [1.86, 7.88, 11.62], [3.71, 9.19, 11.59], [0.0, 6.56, 11.59], [0.0, 5.25, 13.41], [1.86, 6.57, 13.41], [1.86, 9.19, 13.41], [1.86, 7.88, 15.27], [0.0, 9.19, 15.27], [0.0, 6.57, 15.27], [0.0, 5.25, 17.13], [1.86, 6.57, 17.13], [1.86, 9.19, 17.13], [1.86, 7.88, 18.98], [0.0, 9.19, 18.98], [0.0, 6.57, 18.98], [0.0, 5.25, 20.84], [1.86, 6.57, 20.84], [1.86, 9.19, 20.84], [1.86, 7.88, 22.7], [0.0, 9.19, 22.7], [0.0, 6.57, 22.7], [3.71, 5.25, 24.54], [1.86, 6.55, 24.53], [1.86, 9.21, 24.53], [1.86, 7.88, 26.39], [3.71, 9.2, 26.37], [3.71, 6.56, 26.37], [-0.0, 5.28, 28.17], [1.86, 6.57, 28.21], [1.86, 9.18, 28.21], [1.87, 13.13, 8.09], [3.71, 14.38, 7.92], [0.01, 11.88, 7.91], [0.0, 10.5, 9.66], [1.86, 11.81, 9.76], [1.86, 14.45, 9.76], [1.86, 13.13, 11.62], [3.71, 14.44, 11.59], [0.0, 11.81, 11.59], [0.0, 10.5, 13.41], [1.86, 11.82, 13.41], [1.86, 14.44, 13.41], [1.86, 13.13, 15.27], [0.0, 14.44, 15.27], [0.0, 11.82, 15.27], [0.0, 10.5, 17.13], [1.86, 11.82, 17.13], [1.86, 14.44, 17.13], [1.86, 13.13, 18.98], [0.0, 14.44, 18.98], [0.0, 11.82, 18.98], [0.0, 10.5, 20.84], [1.86, 11.82, 20.84], [1.86, 14.44, 20.84], [1.86, 13.13, 22.7], [0.0, 14.44, 22.7], [0.0, 11.82, 22.7], [-0.0, 10.51, 24.54], [1.86, 11.84, 24.59], [1.86, 14.45, 24.54], [1.86, 13.16, 26.48], [-0.0, 14.43, 26.38], [3.71, 11.82, 26.49], [-0.0, 10.48, 28.17], [1.86, 11.72, 28.5], [1.86, 14.52, 28.16], [1.85, 0.02, 52.3], [-0.0, 5.93, 52.52], [1.85, 3.96, 52.3], [-0.0, 1.99, 52.52], [0.0, 5.93, 49.78], [1.86, 3.96, 49.67], [0.0, 1.99, 49.78], [1.86, 0.02, 49.67], [1.86, 3.96, 46.97], [0.0, 1.99, 46.97], [1.86, 0.02, 46.97], [0.0, 5.93, 46.97], [0.0, 1.99, 44.27], [1.86, 0.02, 44.27], [0.0, 5.93, 44.27], [1.86, 3.96, 44.27], [1.86, 15.77, 41.57], [0.0, 5.92, 41.57], [1.86, 3.95, 41.57], [0.0, 1.98, 41.57], [0.0, 5.92, 38.87], [1.86, 3.95, 38.87], [0.0, 1.98, 38.87], [1.86, 15.77, 38.87], [1.86, 3.94, 36.17], [0.0, 1.97, 36.17], [1.86, 15.76, 36.17], [0.0, 5.91, 36.17], [3.72, 2.03, 33.47], [1.86, 15.76, 33.59], [0.0, 5.96, 33.51], [1.86, 3.94, 33.35], [1.86, 7.87, 29.78], [-0.0, 5.99, 30.87], [1.85, 3.77, 30.56], [3.71, 1.82, 30.76], [1.85, 7.9, 52.3], [-0.0, 13.8, 52.52], [1.85, 11.84, 52.3], [-0.0, 9.87, 52.52], [0.0, 13.81, 49.78], [1.86, 11.84, 49.67], [0.0, 9.87, 49.78], [1.86, 7.9, 49.67], [1.86, 11.84, 46.97], [0.0, 9.87, 46.97], [1.86, 7.9, 46.97], [0.0, 13.81, 46.97], [0.0, 9.87, 44.27], [1.86, 7.9, 44.27], [0.0, 13.81, 44.27], [1.86, 11.84, 44.27], [1.86, 7.89, 41.57], [0.0, 13.8, 41.57], [1.86, 11.83, 41.57], [0.0, 9.86, 41.57], [0.0, 13.8, 38.87], [1.86, 11.83, 38.87], [0.0, 9.86, 38.87], [1.86, 7.89, 38.87], [1.86, 11.82, 36.17], [0.0, 9.85, 36.17], [1.86, 7.88, 36.17], [0.0, 13.79, 36.17], [0.0, 9.76, 33.51], [1.86, 7.87, 33.56], [0.0, 13.73, 33.46], [1.86, 11.81, 33.37], [1.86, 15.72, 31.1], [3.71, 13.9, 30.76], [1.86, 11.95, 30.57], [-0.0, 9.78, 30.87]], "largest_force_eV_per_A": 0.062}, "notes_on_the_results": {"warnings": ["In r²SCAN's narrower gaps the two crystals' bands overlap, so charge that passes between them may make the offsets too small."]}, "run_times": ["structure search with the learned potential PET-MAD and D3 (180 atoms): 319 s on 16 vCPUs (AMD EPYC).", "r²SCAN+rVV10 potentials and edges of a bulk crystal in our DFT code (3 atoms): 7 s on 16 vCPUs (AMD EPYC).", "HSE06 band edges of a bulk crystal in our DFT code (3 atoms): 11 s on 16 vCPUs (AMD EPYC).", "r²SCAN+rVV10 potentials and edges of a bulk crystal in our DFT code (4 atoms): 10 s on 16 vCPUs (AMD EPYC).", "HSE06 band edges of a bulk crystal in our DFT code (4 atoms): 18 s on 16 vCPUs (AMD EPYC).", "r²SCAN+rVV10 relaxation of a slab in our DFT code, 2 runs (180 atoms): 2,964 to 4,322 s each on 60 vCPUs (AMD EPYC, Intel Xeon).", "r²SCAN+rVV10 single point of a slab in our DFT code (180 atoms): 3,029 s on 60 vCPUs (Intel Xeon).", "r²SCAN+rVV10 relaxation of a slab in our DFT code (108 atoms): 3,004 s on 16 vCPUs (Intel Xeon).", "r²SCAN+rVV10 single point of a slab in our DFT code (108 atoms): 682 s on 16 vCPUs (Intel Xeon).", "r²SCAN+rVV10 relaxation of a slab in our DFT code (72 atoms): 334 s on 16 vCPUs (Intel Xeon).", "r²SCAN+rVV10 single point of a slab in our DFT code (72 atoms): 111 s on 16 vCPUs (Intel Xeon)."]}